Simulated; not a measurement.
{"formula": "Ba2Sr7", "space_group": "P-3m1", "property": "orbital make-up of the electronic states", "method": {"name": "r²SCAN, with Löwdin's projections of the states", "program": "our DFT code", "known_error": "In our tests on 61 crystals, our DFT code and VASP agreed within 0.05 eV on a centre and 1 point on a share nine times in ten, but another choice of orbitals often changes a share by 10 to 60% of itself, and typically moves a centre by 0.1 eV, or by 0.3 for an early metal's d and 0.7 for a metal's p."}, "notes": ["Our DFT code projects the states on free atoms' orbitals, made orthogonal by Löwdin's method, and our own script averages over energy, so counts and shares are approximate."], "caution": "The crystal's structure or ground state is in some doubt; see the notes after the results.", "values": {"filled_shells": null, "shares_at_the_fermi_level_percent": null}, "structure": {"cell": {"a": 6.918, "c": 12.706}, "sites": [["Ba", "2d", "1/3", "2/3", 0.2208], ["Sr", "1a", 0, 0, 0], ["Sr", "2c", 0, 0, 0.3364], ["Sr", "2d", "1/3", "2/3", 0.5563], ["Sr", "2d", "1/3", "2/3", 0.8882]], "relaxed_in": "r²SCAN", "starting_structure": "a guess, made by putting other elements into another crystal's structure, and relaxing or resizing it with learned potentials"}, "ground_state": {"method": "r²SCAN", "program": "our DFT code", "energy_above_hull_meV_per_atom": 0, "magnetic_order": "none"}, "notes_on_the_results": {"notes": ["A run for this analysis departs from the ground state's: the energy differs by over 25 meV per atom and a moment differs by 0.19 μB. So one of the two isn't converged, or they are in different states. For that reason its figures, which follow, don't count as the crystal's values. Filled states per atom, of the shells that this analysis covers, with their centre, and in brackets their mean energies around the 10% and the 90% mark: Ba 5p, 6.0 electrons at −14.64 eV (−14.66 to −14.62). Energies are from the Fermi level, and states are counted down to −17 eV. A shell may have gaps between its marks, and a little weight in a distant band can pull either one far out.", "A run for this analysis departs from the ground state's: the energy differs by over 25 meV per atom and a moment differs by 0.19 μB. So one of the two isn't converged, or they are in different states. For that reason its figures, which follow, don't count as the crystal's values. States at the Fermi level, per eV and per atom of each element: Ba 5d 0.773 and Sr 4d 0.455. So the states there are 29% Ba 5d, 59% Sr 4d and 12% in other orbitals. The d shells of Ba and Sr are wide enough to take in part of their neighbours' states, so their shares can be too high. All the states, of both spins, per eV and atom: 0.597 at the Fermi level. Below it they average 1.268 over 0.3 eV and 0.908 over 1.5 eV, and above it 1.682 and 1.795. Averaged over about 0.1 eV, the curve that gives those means has 1.310 at its own Fermi level, so the figures at the Fermi level depend much on how the states are smeared and sampled. Within 1.5 eV of the Fermi level, and averaged over about 0.1 eV, that density is highest (2.00) at +0.30 eV. It is lowest (0.56) at the lower end of that range.", "The remaining notes are on the crystal's structure and ground state.", "No moments are counted, by the atomic spheres and the net moment, but the run that gives the ground state's energy is spin-polarised, which the real crystal may not be. Its spin density's absolute value adds up to 0.50 μB per atom. Other results here may be for a state without spin.", "A distortion to a lower symmetry strains the crystal by up to 0.4%, which is averaged out in the structure that is given."]}, "run_times": {"this_property": ["Our DFT code, r²SCAN single point with density of states, 4 runs (18 atoms, 360-point k-mesh for the density of states, spin-polarised): from 9.5 min to 31 min (both of those: 45 k-points) on 16 vCPUs (AMD EPYC), summing to 87 min.", "Of these, the runs added for the analysis of the shells (methods run: r²SCAN) used 14 vCPU-hours.", "Of these, the runs added for the analysis of the Fermi level (methods run: r²SCAN) used 9.1 vCPU-hours.", "A calculation may also rest on runs that weren't added for it."]}}